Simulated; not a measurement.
{"formula": "V5Rh6Si", "space_group": "Immm", "property": "magnetic ground state among collinear orders", "method": {"name": "r²SCAN", "program": "dft", "known_error": "On metals of V to Ni other than oxides and halides in our tests, it told rightly whether a magnet has a net moment or is an antiferromagnet in 82 of 96, made strong magnets' net moments 14% too large on average, and gave moments to 13 of 22 that have no magnetic order. Its competing phases and elements may have used any of our builds. Put on one zero, their energies agreed within 0.13 meV per atom in nine of ten, but about one magnetic run in fifty ended in another state."}, "notes": ["The moments are spins alone, and a site's is that within a sphere whose radius is about 0.4 of its atom's shortest bond.", "A label such as V1 counts that element's sites, in the structure's order.", "Plain r²SCAN's moments in the antiferromagnetic metals that we tested were about right where the measured ones are large, but 1 to 2 μB too high where those are about 2 μB or less. Plain r²SCAN also gives moments, small or large, to many metals that have no magnetic order."], "caution": "Some of these results are doubtful; see the notes after them.", "values": {"magnetic_order": "antiferromagnetic", "kind_of_order_is_decided_in_this_method": true, "net_moment_μB_per_formula_unit": 0.0, "site_moments_μB": {"V1": [1.26, -1.26], "V2": [0.49, -0.49], "V3": [1.03, -1.03], "Rh1": [0.04, -0.04]}, "list_of_orders": [{"order": "the ground state's order (spins opposed in all of the V1–V3 pairs at 2.59 Å, all of the V2–V3 pairs at 3.52 Å and none of the V1–V1 pairs at 3.99 Å)", "energy_meV_per_magnetic_atom": -9.3}, {"order": "spins opposed in all of the V1–V3 pairs at 2.59 Å, half of the V2–V3 pairs at 3.52 Å and none of the V1–V1 pairs at 3.99 Å", "energy_meV_per_magnetic_atom": -4.3}, {"order": "spins opposed in all of the V1–V3 pairs at 2.59 Å, none of the V2–V3 pairs at 3.52 Å and none of the V1–V1 pairs at 3.99 Å", "energy_meV_per_magnetic_atom": 0}]}, "structure": {"cell": {"a": 3.99, "b": 6.927, "c": 11.631}, "sites": [["V", "2a", 0, 0, 0], ["V", "4i", 0, 0, 0.3075], ["V", "4j", 0.5, 0, 0.1428], ["Rh", "4h", 0, 0.2095, 0.5], ["Rh", "8l", 0, 0.276, 0.1678], ["Si", "2d", 0.5, 0, 0.5]], "relaxed_in": "r²SCAN", "starting_structure": "a guess, made by putting other elements into another crystal's structure, and relaxing or resizing it with learned potentials"}, "ground_state": {"method": "r²SCAN", "program": "dft", "energy_above_hull_meV_per_atom": 0}, "notes_on_the_results": {"notes": ["By their coarse meshes of k-points, the list's energies can be several meV off.", "Spins are opposed in all of the V1–V3 pairs at 2.60 Å and in none of the V3–V3 pairs at 3.32 Å. The spins form alternating (100) layers, 2.0 Å apart.", "This is the lowest state found from 27 collinear starts. The list's distances and energies, per magnetic atom, are from rougher runs with fewer k-points, on the structure relaxed from parallel spins. With the two compared states relaxed and with the full k-points, this state lies 9.1 meV per magnetic atom below the state that parallel spins led to. Some spins of a parallel start turned over by themselves, so there is no relaxed parallel state to compare with. The list leaves out further states, from +44 up. The atoms that count as magnetic here are 3/5 of the V."]}}